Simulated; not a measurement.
{"material": "I4/mmm TiH₂(112) on Fm-3m PbS(100)", "family": "metals on semiconductors and insulators", "design": {"substrate": "PbS", "film": "TiH2", "fit": 1}, "method": "One abrupt interface between two stoichiometric slabs in vacuum, at 0 K, with the film strained to the substrate. Indices are on the axes of each space group's standard setting. Each crystal was relaxed beforehand in r²SCAN+rVV10 in VASP. The learned potential PET-MAD ranked its faces and endings, and with D3 chose the arrangement, and but for magnetic metals and some other magnets set the film's thinning and inner displacements and each slab's far face, which DFT holds as they are. r²SCAN+rVV10 in our DFT code (PAW, 480 eV, dipole correction) relaxed up to 6 Å on each side of the interface, and the same atoms of each slab alone, for up to three pairs of endings. The values are those of the pair with the highest work of separation less the cost of its two cuts, which is the potential's less what the bare slabs gain in DFT. Band edges are those of the unstrained bulk crystals in HSE06, plus any spin–orbit shift, lined up by the atoms' potentials in each slab's middle, and followed to the interface along any field there. The spin–orbit shifts of PbS are HSE06's own, on that build. They're how far the whole zone's edges move, against the mean potential, when the coupling is turned on.", "check_against_measurements": {"summary": "The barriers were compared with published measurements on 249 pairs, whatever face was measured and with a pair's two barriers related by its measured gap, and were 0.45 eV off for electrons and 0.53 for holes (root mean square), with the largest misses on wide gaps. Their differences between two substrates under one metal beat predicting none, though for electrons only narrowly without the gaps of over 5 eV, but those between two metals on one substrate didn't: they were 0.44 eV off against 0.38, though 70% of those measured at 0.2 eV or more had the right sign. The works were compared with those of 62 pairs, mostly from liquid drops on ceramics or glass and then raised by 28% (the median by which the solid metals' calculated surface energies exceed their liquids' measured surface tensions), and were 0.76 J/m² too high on average, most of all on nitrides, SiC and diamond, and their differences were worse than predicting none (1.04 against 0.54 J/m²). The dipole is unchecked. Where two metals' barriers were calculated to differ by 0.65 eV or more, the measured difference was typically a third of that, so a ranking of metals is the calculation's, and may not hold in real contacts. The 25 electron barriers that were calculated at 0.6 eV or less, with 1.5 eV or more for holes, were 0.5 eV too low on average. About a fifth of the library was added after this comparison: most of its magnets, ordered alloys and semimetals, every crystal of over 24 atoms, and those with Pr, Nd or a noble gas. Eleven electron barriers with those metals, seven of them Cr's, were then 0.77 eV off, or 0.43 without Cr on BN, which was 2.2 eV too low. Three more were stopped unfinished.", "properties": {"electron barrier": {"bar": "missed, with an error in a change of substrate of 0.63 eV, against a bar of 0.40 and 1.31 for predicting no change", "least_change_taken_as_resolved": "0.65 eV"}, "hole barrier": {"bar": "missed, with an error in a change of substrate of 0.80 eV, against a bar of 0.40 and 1.71 for predicting no change", "least_change_taken_as_resolved": "0.8 eV"}}, "failed": {"a barrier's change between two metals on one substrate": "an error of 0.44 eV, against a bar of 0.40 and 0.38 for predicting no change", "work of separation": "an error in a change of 1.04 J/m², against a bar of 0.45 and 0.54 for predicting no change"}}, "known_limit": "Against measurements of liquid metals on crystals with a gap, this method's works of separation did worse than predicting no change. They are those of ideal, clean faces, and can be many times the measured ones, above all on diamond, SiC and nitrides. Our DFT code often warns that a k-mesh, which is shifted off Γ, lacks the crystal's symmetry. For 107 bulk crystals with that warning, the HSE06 gaps were within 0.1 eV of VASP's. Its effect on the slabs is untested.", "warnings": ["Nothing tests how far the two crystals would react in time, or whether this interface could be grown. Other faces, endings or oxygen contents can give very different values."], "caution": "Some of these results are doubtful; see the notes after them.", "substrate": {"formula": "PbS", "space_group": "Fm-3m", "lattice_lengths_A": [5.944, 5.944, 5.944], "face": "(100)", "cells_in_the_ending": 1, "outer_planes_before_relaxing": "PbS, PbS at 3.0 Å", "on_the_relaxed_bare_face": "each element's outermost atom lies at a depth of 0.0 Å for Pb and 0.0 Å for S", "hse06_gap_eV": 0.3, "r2scan_rvv10_gap_without_spin_orbit_coupling_eV": 0.59, "spin_orbit_coupling_included": true, "bare_ionisation_energy_eV": 4.4, "bare_electron_affinity_eV": 4.1}, "film": {"formula": "TiH2", "space_group": "I4/mmm", "lattice_lengths_A": [3.194, 3.194, 4.168], "face": "(112)", "cells_in_the_ending": 1, "outer_planes_before_relaxing": "TiH₂, TiH₂ at 1.5 Å", "on_the_relaxed_bare_face": "each element's outermost atom lies at a depth of 0.0 Å for H and 0.3 Å for Ti", "note": "The lattice lengths are the unstrained crystal's, and the bare levels the strained film's.", "bare_work_function_eV": 3.19}, "fit": "4 cells of TiH₂(112) on 3 of PbS(100), with [11-1] along [001], in 53.0 Å² and 132 atoms; the film is strained by −1.3% and −3.3% in the plane and +2.2% along its normal", "values": {"electron_barrier_eV": null, "hole_barrier_eV": null, "work_of_separation_J_per_m2": 1.19, "shortest_distance_across_A": 2.46, "interface_dipole_eV": null}, "standard_errors": {"electron_barrier_eV": null, "hole_barrier_eV": null, "interface_dipole_eV": null}, "definitions": {"electron_barrier_eV": "The substrate's conduction edge less the Fermi level.", "hole_barrier_eV": "The Fermi level less the substrate's valence edge.", "work_of_separation_J_per_m2": "The energy to part the interface into two relaxed slabs, with the film still strained.", "shortest_distance_across_A": "The shortest distance between an atom of the substrate and one of the film.", "interface_dipole_eV": "How far joining raises the film's levels against the substrate's, from where a common vacuum level puts them.", "standard_errors": "Rough allowances for tied endings, a field in a slab, charge in r²SCAN's bands or a semimetal's gap on the k-mesh. They aren't statistical, and leave out the method's own error."}, "search": ["the learned potential PET-MAD, with D3's dispersion, relaxed 32 placings, and has a work of separation of 1.11 J/m² for this one", "PbS ends, before relaxing and in one cell of its face, in PbS, PbS at 3.0 Å", "TiH₂ ends, before relaxing and in one cell of its face, in TiH₂, TiH₂ at 1.5 Å"], "other_endings": [], "bonding": "shortest distance across 2.46 Å (Ti–S, the film's atom first); contacts within 1.17 times their covalent radii and 0.7 Å of both atoms' shortest: Ti–S 5.7 per nm² at 2.46–2.76 Å, Ti–Pb 5.7 per nm² at 2.91–3.09 Å", "structure": {"cell_A": [[4.203, 4.203, 0.0], [-8.407, 4.203, 0.0], [0.0, 0.0, 46.08]], "symbols": "Pb S Pb S Pb S Pb S Pb S Pb S Pb S Pb S Pb S Pb S Pb S Pb S Pb S Pb S Pb S Pb S Pb S Pb S Pb S Pb S Pb S Pb S Pb S Pb S Ti H H Ti H H Ti H H Ti H H Ti H H Ti H H Ti H H Ti H H Ti H H Ti H H Ti H H Ti H H Ti H H Ti H H Ti H H Ti H H Ti H H Ti H H Ti H H Ti H H Ti H H Ti H H Ti H H Ti H H Ti H H Ti H H Ti H H Ti H H", "substrate_atoms": 48, "positions_from_the_learned_potential_A": [[-2.1, 6.31, 6.7], [-4.2, 4.21, 6.75], [-4.2, 4.2, 9.53], [-2.1, 6.3, 9.48], [-2.1, 6.3, 12.63], [-4.2, 4.2, 12.63], [-4.2, 4.2, 15.61], [-2.1, 6.3, 15.61], [-2.1, 6.3, 18.58], [-4.2, 4.2, 18.58], [-4.2, 4.2, 21.55], [-2.1, 6.3, 21.55], [-2.09, 6.32, 24.39], [-4.22, 4.17, 24.42], [-4.17, 4.3, 27.53], [-1.99, 6.44, 27.53], [-6.3, 6.31, 6.7], [0.01, 0.01, 6.75], [-4.2, 8.4, 9.53], [-6.3, 6.3, 9.48], [2.1, 2.1, 12.63], [0.0, 0.0, 12.63], [-0.0, 0.0, 15.61], [2.1, 2.1, 15.61], [2.1, 2.1, 18.58], [-0.0, 0.0, 18.58], [-0.0, 0.0, 21.55], [-6.3, 6.3, 21.55], [-6.28, 6.32, 24.52], [-8.38, 4.22, 24.58], [-4.12, 8.34, 27.42], [2.11, 2.33, 27.55], [-2.1, 2.1, 6.7], [0.01, 4.21, 6.75], [0.0, 4.2, 9.53], [-2.1, 2.1, 9.48], [-2.1, 2.1, 12.63], [-0.0, 4.2, 12.63], [-0.0, 4.2, 15.61], [-2.1, 2.1, 15.61], [-2.1, 2.1, 18.58], [-0.0, 4.2, 18.58], [-0.0, 4.2, 21.55], [-2.1, 2.1, 21.55], [-2.1, 2.14, 24.52], [0.02, 4.22, 24.58], [-0.1, 4.3, 27.43], [-1.91, 2.13, 27.55], [-4.29, 4.12, 38.98], [-4.55, 2.29, 39.38], [1.23, 4.91, 39.37], [0.46, 5.72, 37.76], [-1.93, 1.79, 37.63], [-3.46, 3.33, 37.63], [-4.23, 4.19, 36.14], [-4.46, 2.31, 36.17], [1.26, 5.01, 36.17], [0.58, 5.84, 34.61], [-1.76, 1.87, 34.61], [-3.38, 3.5, 34.61], [-4.09, 4.32, 33.09], [-4.33, 2.43, 33.04], [1.39, 5.11, 33.04], [0.68, 5.85, 31.45], [-1.68, 1.95, 31.49], [-3.18, 3.44, 31.7], [-4.07, 4.35, 30.43], [-4.29, 2.54, 29.93], [1.35, 5.05, 29.85], [-1.14, 0.97, 38.98], [2.8, 3.34, 39.38], [-4.02, 5.96, 39.37], [-4.8, 6.77, 37.76], [-2.98, 7.05, 37.63], [-0.31, 0.18, 37.63], [-1.07, 1.03, 36.14], [2.9, 3.36, 36.17], [-4.0, 6.06, 36.17], [-4.67, 6.89, 34.61], [-2.81, 7.13, 34.61], [-0.23, 0.35, 34.61], [-0.95, 1.17, 33.05], [3.02, 3.51, 33.05], [-3.86, 6.2, 33.04], [-4.62, 7.03, 31.45], [-2.76, 7.24, 31.5], [-0.22, 0.48, 31.44], [-1.04, 1.33, 29.89], [3.13, 3.66, 29.86], [-3.85, 6.16, 29.93], [-2.19, 6.22, 38.98], [-2.45, 4.39, 39.38], [-0.87, 2.81, 39.37], [-1.64, 3.62, 37.76], [0.18, 3.9, 37.63], [-1.36, 5.44, 37.63], [-2.13, 6.29, 36.14], [-2.35, 4.41, 36.17], [-0.84, 2.9, 36.17], [-1.52, 3.74, 34.61], [0.34, 3.98, 34.61], [-1.28, 5.6, 34.61], [-1.99, 6.42, 33.05], [-2.21, 4.55, 33.04], [-0.7, 3.02, 33.04], [-1.38, 3.8, 31.45], [0.47, 3.99, 31.45], [-1.18, 5.65, 31.49], [-1.97, 6.45, 30.01], [-2.26, 4.57, 29.93], [-0.56, 3.14, 29.85], [0.96, 3.07, 38.98], [0.7, 1.24, 39.38], [-6.12, 3.86, 39.37], [-6.9, 4.67, 37.76], [-5.08, 4.95, 37.63], [1.79, 2.28, 37.63], [1.03, 3.13, 36.14], [0.8, 1.26, 36.17], [-6.1, 3.95, 36.17], [-6.77, 4.79, 34.61], [-4.91, 5.03, 34.61], [1.87, 2.45, 34.61], [1.16, 3.26, 33.05], [0.9, 1.4, 33.04], [-5.98, 4.08, 33.04], [-6.77, 4.89, 31.45], [-4.97, 5.23, 31.71], [1.94, 2.53, 31.49], [1.32, 3.18, 29.89], [0.83, 1.36, 29.86], [-5.88, 4.13, 29.93]], "relaxed_positions_A": [[-2.1, 6.31, 6.7], [-4.2, 4.21, 6.75], [-4.2, 4.2, 9.53], [-2.1, 6.3, 9.48], [-2.1, 6.3, 12.63], [-4.2, 4.2, 12.63], [-4.2, 4.2, 15.61], [-2.1, 6.3, 15.61], [-2.1, 6.3, 18.58], [-4.2, 4.2, 18.58], [-4.2, 4.2, 21.55], [-2.1, 6.3, 21.55], [-2.09, 6.32, 24.42], [-4.19, 4.22, 24.39], [-4.22, 4.22, 27.49], [-2.02, 6.39, 27.51], [-6.3, 6.31, 6.7], [0.01, 0.01, 6.75], [-4.2, 8.4, 9.53], [-6.3, 6.3, 9.48], [2.1, 2.1, 12.63], [0.0, 0.0, 12.63], [0.0, 0.0, 15.61], [2.1, 2.1, 15.61], [2.1, 2.1, 18.58], [0.0, 0.0, 18.58], [0.0, 0.0, 21.55], [-6.3, 6.3, 21.55], [-6.29, 6.31, 24.56], [-8.38, 4.22, 24.57], [-4.2, 8.33, 27.43], [2.13, 2.25, 27.52], [-2.1, 2.1, 6.7], [0.01, 4.21, 6.75], [0.0, 4.2, 9.53], [-2.1, 2.1, 9.48], [-2.1, 2.1, 12.63], [0.0, 4.2, 12.63], [0.0, 4.2, 15.61], [-2.1, 2.1, 15.61], [-2.1, 2.1, 18.58], [0.0, 4.2, 18.58], [0.0, 4.2, 21.55], [-2.1, 2.1, 21.55], [-2.1, 2.12, 24.56], [0.01, 4.24, 24.57], [-0.09, 4.22, 27.44], [-1.96, 2.12, 27.52], [-4.27, 4.15, 39.08], [-4.54, 2.31, 39.48], [1.25, 4.93, 39.47], [0.47, 5.74, 37.86], [-1.91, 1.82, 37.73], [-3.45, 3.36, 37.73], [-4.21, 4.21, 36.24], [-4.44, 2.33, 36.27], [1.27, 5.03, 36.27], [0.6, 5.86, 34.71], [-1.74, 1.9, 34.71], [-3.37, 3.52, 34.71], [-4.1, 4.32, 33.18], [-4.33, 2.43, 33.12], [1.39, 5.14, 33.11], [0.65, 5.87, 31.47], [-1.71, 1.96, 31.55], [-3.23, 3.48, 31.71], [-4.08, 4.34, 30.39], [-4.28, 2.53, 29.93], [1.36, 5.07, 29.9], [-1.12, 0.99, 39.08], [2.82, 3.36, 39.48], [-4.01, 5.98, 39.47], [-4.78, 6.79, 37.86], [-2.96, 7.07, 37.73], [-0.3, 0.2, 37.73], [-1.06, 1.06, 36.24], [2.91, 3.38, 36.27], [-3.98, 6.08, 36.27], [-4.66, 6.91, 34.71], [-2.79, 7.15, 34.71], [-0.22, 0.37, 34.71], [-0.94, 1.18, 33.14], [3.03, 3.51, 33.11], [-3.88, 6.2, 33.12], [-4.61, 7.01, 31.47], [-2.76, 7.22, 31.5], [-0.21, 0.47, 31.51], [-1.03, 1.33, 29.98], [3.12, 3.64, 29.88], [-3.86, 6.15, 29.93], [-2.17, 6.25, 39.08], [-2.44, 4.41, 39.48], [-0.85, 2.83, 39.47], [-1.63, 3.64, 37.86], [0.19, 3.92, 37.73], [-1.35, 5.46, 37.73], [-2.11, 6.31, 36.24], [-2.34, 4.44, 36.27], [-0.83, 2.93, 36.27], [-1.5, 3.76, 34.71], [0.36, 4.0, 34.71], [-1.27, 5.62, 34.71], [-2.0, 6.42, 33.1], [-2.21, 4.54, 33.12], [-0.71, 3.04, 33.11], [-1.41, 3.81, 31.47], [0.46, 4.01, 31.51], [-1.2, 5.66, 31.5], [-1.97, 6.45, 29.96], [-2.27, 4.55, 29.93], [-0.57, 3.13, 29.88], [0.98, 3.09, 39.08], [0.72, 1.26, 39.48], [-6.11, 3.88, 39.47], [-6.88, 4.69, 37.86], [-5.06, 4.97, 37.73], [1.81, 2.3, 37.73], [1.04, 3.16, 36.24], [0.81, 1.28, 36.27], [-6.08, 3.98, 36.27], [-6.76, 4.81, 34.71], [-4.9, 5.05, 34.71], [1.89, 2.47, 34.71], [1.17, 3.27, 33.14], [0.92, 1.4, 33.11], [-5.99, 4.09, 33.12], [-6.75, 4.87, 31.47], [-4.94, 5.19, 31.71], [1.95, 2.51, 31.55], [1.31, 3.19, 29.98], [0.85, 1.37, 29.89], [-5.89, 4.13, 29.93]], "largest_force_eV_per_A": 0.062}, "notes_on_the_results": {"warnings": ["Spin–orbit coupling may close or invert PbS's gap, so its edges may be out by a few tenths of an eV.", "The Fermi level has reached r²SCAN's own conduction band, whose carriers hold it back, so the barriers are less sure. The edges are read just behind the relaxed atoms.", "The comparison with measurements had no search of the whole zone, and took every spin–orbit shift from r²SCAN, so it doesn't test how the edges of PbS are found here."], "why_null": "Values of electron_barrier_eV, hole_barrier_eV and interface_dipole_eV that aren't known to be sound are left out."}, "run_times": ["structure search with the learned potential PET-MAD and D3 (132 atoms): 193 s on 16 vCPUs (Intel Xeon).", "r²SCAN+rVV10 potentials and edges of a bulk crystal in our DFT code (2 atoms): 5 s on 16 vCPUs (AMD EPYC).", "HSE06 band edges of a bulk crystal in our DFT code (2 atoms): 8 s on 16 vCPUs (AMD EPYC).", "r²SCAN+rVV10 relaxation of a slab in our DFT code, 3 runs (48 to 132 atoms): 34 to 279 s each on 16 vCPUs (AMD EPYC, Intel Xeon).", "r²SCAN+rVV10 single point of a slab in our DFT code, 3 runs (48 to 132 atoms): 76 to 262 s each on 16 vCPUs (Intel Xeon).", "HSE06 band edges of PbS, at listed points and over the zone, in our DFT code (2 atoms): 9 s on 16 vCPUs (AMD EPYC).", "HSE06 band edges of PbS over the zone, without and with spin–orbit coupling, each started from r²SCAN, in our DFT code (2 atoms): 54 s on 16 vCPUs (Intel Xeon)."]}